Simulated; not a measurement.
{"material": "P-3m1 HfS₂(0001) on Fm-3m ZrO₂(111)", "family": "junctions of semiconductors and insulators", "design": {"substrate": "ZrO2 Fm-3m", "film": "HfS2", "fit": 1}, "method": "One abrupt interface between two stoichiometric slabs in vacuum, at 0 K, with the film strained to the substrate. Indices are on the axes of each space group's standard setting. Each crystal was relaxed beforehand in r²SCAN+rVV10 in VASP. The learned potential PET-MAD ranked its faces and endings, and with D3 chose the arrangement, and but for magnetic metals and some other magnets set the film's thinning and inner displacements and each slab's far face, which DFT holds as they are. r²SCAN+rVV10 in our DFT code (PAW, 480 eV, dipole correction) relaxed up to 6 Å on each side of the interface, and the same atoms of each slab alone, for up to three pairs of endings. The values are those of the pair with the highest work of separation less the cost of its two cuts, which is the potential's less what the bare slabs gain in DFT. Band edges are those of the unstrained bulk crystals in HSE06, plus any spin–orbit shift from r²SCAN in VASP, lined up by the atoms' potentials in each slab's middle, and followed to the interface along any field there.", "check_against_measurements": {"summary": "The valence offsets were compared with published measurements on 103 pairs, whatever face was measured, and the conduction offsets on 40, many of them derived from measured gaps. They were 0.91 and 0.93 eV off (root mean square). Half of the valence offsets were within 0.38 eV, but 19 missed by over 1 eV, and the worst by 3.9 eV. Sorted afterwards, those with a face that is said to be made neutral by a partly filled plane, or with a warning of a field, did no better than predicting no change, and those with a gap of over 6 eV were about 1.2 eV off. The work and the dipole are unchecked. About a fifth of the library was added after this comparison: most of its magnets, ordered alloys and semimetals, every crystal of over 24 atoms, and those with Pr, Nd or a noble gas.", "properties": {"valence offset": {"bar": "missed, with a mean error in a change of 0.92 eV, against a bar of 0.35 and 1.76 for predicting no change", "least_change_taken_as_resolved": "0.95 eV"}, "conduction offset": {"bar": "missed, with a mean error in a change of 0.70 eV, against a bar of 0.35 and 1.42 for predicting no change", "least_change_taken_as_resolved": "0.95 eV"}}}, "known_limit": "Our DFT code often warns that a k-mesh, which is shifted off Γ, lacks the crystal's symmetry. For 107 bulk crystals with that warning, the HSE06 gaps were within 0.1 eV of VASP's. Its effect on the slabs is untested.", "warnings": ["Nothing tests how far the two crystals would react in time, or whether this interface could be grown. Other faces, endings or oxygen contents can give very different values."], "substrate": {"formula": "ZrO2", "space_group": "Fm-3m", "lattice_lengths_A": [5.081, 5.081, 5.081], "face": "(111)", "cells_in_the_ending": 1, "outer_planes_before_relaxing": "O, Zr at 0.7 Å, O at 1.5 Å, O at 2.9 Å", "on_the_relaxed_bare_face": "each element's outermost atom lies at a depth of 0.0 Å for O and 0.8 Å for Zr", "hse06_gap_eV": 5.0, "r2scan_rvv10_gap_without_spin_orbit_coupling_eV": 3.89, "spin_orbit_coupling_included": true, "bare_ionisation_energy_eV": 7.88, "bare_electron_affinity_eV": 2.89}, "film": {"formula": "HfS2", "space_group": "P-3m1", "lattice_lengths_A": [3.63, 3.63, 5.885], "face": "(0001)", "cells_in_the_ending": 1, "outer_planes_before_relaxing": "S, Hf at 1.4 Å, S at 2.9 Å", "on_the_relaxed_bare_face": "each element's outermost atom lies at a depth of 0.0 Å for S and 1.5 Å for Hf", "note": "The lattice lengths are the unstrained crystal's, and the bare levels the strained film's.", "hse06_gap_eV": 1.85, "r2scan_rvv10_gap_without_spin_orbit_coupling_eV": 1.33, "spin_orbit_coupling_included": true, "bare_ionisation_energy_eV": 6.79, "bare_electron_affinity_eV": 4.94}, "fit": "1 cell of HfS₂(0001) on 1 of ZrO₂(111), with [1-210] along [10-1], in 11.2 Å² and 33 atoms; the film is strained by −1.0% and −1.0% in the plane and +0.8% along its normal", "values": {"valence_offset_eV": 0.51, "conduction_offset_eV": -2.63, "work_of_separation_J_per_m2": 0.44, "shortest_distance_across_A": 3.28, "interface_dipole_eV": -0.58, "alignment": "straddling (type I), with the lower conduction edge in HfS₂ and the higher valence edge in HfS₂"}, "standard_errors": {}, "definitions": {"valence_offset_eV": "The film's valence edge less the substrate's.", "conduction_offset_eV": "The film's conduction edge less the substrate's.", "work_of_separation_J_per_m2": "The energy to part the interface into two relaxed slabs, with the film still strained.", "shortest_distance_across_A": "The shortest distance between an atom of the substrate and one of the film.", "interface_dipole_eV": "How far joining raises the film's levels against the substrate's, from where a common vacuum level puts them."}, "search": ["the learned potential PET-MAD, with D3's dispersion, relaxed 32 placings, and has a work of separation of 0.57 J/m² for this one", "ZrO₂ ends, before relaxing and in one cell of its face, in O, Zr at 0.7 Å, O at 1.5 Å, O at 2.9 Å", "HfS₂ ends, before relaxing and in one cell of its face, in S, Hf at 1.4 Å, S at 2.9 Å"], "other_endings": [], "bonding": "shortest distance across 3.28 Å (S–O, the film's atom first); contacts within 1.17 times their covalent radii and 0.7 Å of both atoms' shortest: none", "structure": {"cell_A": [[3.593, 0.0, 0.0], [-1.796, 3.111, 0.0], [0.0, 0.0, 56.0]], "symbols": "O Zr O O Zr O O Zr O O Zr O O Zr O O Zr O O Zr O S Hf S S Hf S S Hf S S Hf S", "substrate_atoms": 21, "positions_from_the_learned_potential_A": [[0.0, 2.07, 6.89], [1.79, 3.1, 7.68], [1.8, 1.04, 8.42], [1.8, 3.11, 9.83], [1.79, 1.03, 10.58], [0.0, 2.07, 11.31], [1.8, 1.04, 12.78], [0.0, 2.07, 13.51], [-0.0, 0.0, 14.24], [0.0, 2.07, 15.71], [-0.0, 0.0, 16.44], [1.8, 1.04, 17.18], [-0.0, 0.0, 18.64], [1.8, 1.04, 19.38], [0.0, 2.07, 20.11], [1.8, 1.04, 21.58], [-0.0, 2.08, 22.31], [0.0, 0.0, 23.04], [0.0, 2.08, 24.46], [-0.0, 0.0, 25.2], [1.8, 1.04, 25.95], [1.79, 1.05, 49.11], [-0.0, 2.08, 47.66], [3.59, 0.01, 46.2], [1.79, 1.05, 43.19], [-0.01, 2.09, 41.74], [3.58, 0.02, 40.29], [1.79, 1.05, 37.26], [-0.01, 2.09, 35.81], [3.58, 0.02, 34.35], [1.78, 1.05, 31.34], [-0.01, 2.08, 29.9], [3.58, 0.01, 28.44]], "relaxed_positions_A": [[0.0, 2.07, 6.89], [1.79, 3.1, 7.68], [1.8, 1.04, 8.42], [1.8, 3.11, 9.83], [1.79, 1.03, 10.58], [0.0, 2.07, 11.31], [1.8, 1.04, 12.78], [0.0, 2.07, 13.51], [0.0, 0.0, 14.24], [0.0, 2.07, 15.71], [0.0, 0.0, 16.44], [1.8, 1.04, 17.18], [0.0, 0.0, 18.64], [1.8, 1.04, 19.38], [0.0, 2.07, 20.11], [1.8, 1.04, 21.58], [-0.0, 2.07, 22.32], [-0.0, 0.0, 23.06], [-0.0, 2.07, 24.47], [-0.0, -0.0, 25.2], [1.8, 1.04, 25.97], [1.79, 1.04, 49.16], [-0.0, 2.07, 47.71], [3.59, 0.0, 46.26], [1.79, 1.05, 43.25], [-0.01, 2.08, 41.79], [3.58, 0.01, 40.34], [1.79, 1.05, 37.31], [-0.01, 2.08, 35.86], [3.58, 0.01, 34.41], [1.79, 1.04, 31.42], [-0.0, 2.08, 29.97], [3.59, 0.0, 28.51]], "largest_force_eV_per_A": 0.01}, "run_times": ["structure search with the learned potential PET-MAD and D3 (33 atoms): 104 s on 16 vCPUs (AMD EPYC).", "r²SCAN+rVV10 potentials and edges of a bulk crystal in our DFT code, 2 runs (3 atoms): 3 to 5 s each on 16 vCPUs (AMD EPYC).", "HSE06 band edges of a bulk crystal in our DFT code, 2 runs (3 atoms): 7 to 8 s each on 16 vCPUs (AMD EPYC, Intel Xeon).", "r²SCAN+rVV10 relaxation of a slab in our DFT code, 3 runs (12 to 33 atoms): 11 to 116 s each on 16 vCPUs (AMD EPYC).", "r²SCAN+rVV10 single point of a slab in our DFT code, 3 runs (12 to 33 atoms): 7 to 27 s each on 16 vCPUs (AMD EPYC)."]}